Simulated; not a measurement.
{"formula": "Mo12Ge3Si", "space_group": "Pmmm", "property": "Bader charges", "method": {"name": "r²SCAN, with Bader's analysis of the density", "program": "our DFT code", "known_error": "In our tests on over 100 crystals, our DFT code's and VASP's mean charges of an element differed by 0.01 e in the median, and by about 0.3 e at most, in perchlorates, where our DFT code's match a calculation with all the electrons."}, "notes": ["A Bader charge is not an oxidation state: in a salt it's usually smaller, and in an alloy it also counts how the atoms share the space.", "Our own script averages the atoms' charges, and gives any maximum of the density on a bond between two like atoms of a non-metal or metalloid to those atoms.", "Electrons between the atoms, as in an electride, count as an atom's unless the density has a maximum there."], "values": {"mean_charges_e": {"Mo": 0.21, "Ge": -0.63, "Si": -0.61}, "mean_basin_volumes_Å3": {"Mo": 14.8, "Ge": 15.3, "Si": 14.7}}, "structure": {"cell": {"a": 4.921, "b": 4.923, "c": 9.843}, "sites": [["Mo", "2m", 0, 0.2503, 0], ["Mo", "2n", 0, 0.2518, 0.5], ["Mo", "2s", 0.5, 0, 0.1253], ["Mo", "2s", 0.5, 0, 0.3762], ["Mo", "4x", 0.2514, 0.5, 0.2524], ["Ge", "1f", 0.5, 0.5, 0], ["Ge", "2q", 0, 0, 0.2502], ["Si", "1h", 0.5, 0.5, 0.5]], "relaxed_in": "r²SCAN", "starting_structure": "a guess, made by putting other elements into another crystal's structure, and relaxing or resizing it with learned potentials"}, "ground_state": {"method": "r²SCAN", "program": "our DFT code", "energy_above_hull_meV_per_atom": 0, "magnetic_order": "none"}, "run_times": {"this_property": ["Our DFT code, r²SCAN single point with Bader charges (16 atoms, 392 k-points): 10 s on 16 vCPUs (AMD EPYC)."]}}